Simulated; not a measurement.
{"formula": "Zr2Ir3Ga9", "space_group": "Cmcm", "property": "orbital make-up of the electronic states", "method": {"name": "r²SCAN, with Löwdin's projections of the states", "program": "our DFT code", "known_error": "In our tests on 61 crystals, our DFT code and VASP agreed within 0.05 eV on a centre and 1 point on a share nine times in ten, but another choice of orbitals often changes a share by 10 to 60% of itself, and typically moves a centre by 0.1 eV, or by 0.3 for an early metal's d and 0.7 for a metal's p."}, "notes": ["Our DFT code projects the states on free atoms' orbitals, made orthogonal by Löwdin's method, and our own script averages over energy, so counts and shares are approximate.", "A shell's centre is the mean energy of the middle 80% of its filled states, over all its element's atoms, and its marks are the means around their 10% and 90% points. Its count includes its share of the bonds, so a formally empty shell has one too.", "Energies are from the Fermi level, and states are counted down to −12 eV, or −17 for Zr 4d, Ga 4s and Ga 4p. A shell may have gaps between its marks, so its centre is a mean and needn't be a level. Weight in a distant band can pull a mark far out, and the centre too.", "Densities of states are of both spins, and are converged to about 5%, except beside narrow peaks and in dips. Those at the Fermi level are averaged over about 0.1 eV, so beside a steep edge they take in its tail.", "The rest of the states lies in shells that aren't named, such as most elements' outer s, or in no orbital, as between the atoms. Most metals' empty p shells aren't projected on, so their neighbours' counts and shares take in part of that weight.", "These states are calculated without spin–orbit coupling, which would split Ir 5d."], "structure": {"cell": {"a": 12.885, "b": 7.438, "c": 9.235}, "sites": [["Zr", "8g", 0.1633, 0.1671, 0.25], ["Ir", "4a", 0, 0, 0], ["Ir", "8e", 0.3278, 0, 0], ["Ga", "4c", 0, 0.8731, 0.25], ["Ga", "8f", 0, 0.3318, 0.0735], ["Ga", "8g", 0.1065, 0.5577, 0.25], ["Ga", "16h", 0.1681, 0.1658, 0.5803]], "relaxed_in": "r²SCAN", "starting_structure": "a guess, made by putting other elements into another crystal's structure, and relaxing or resizing it with learned potentials"}, "values": {"filled_shells": {"Zr 4d": {"electrons_per_atom": 3.1, "centre_eV": -2.92, "lower_mark_eV": -7.2, "upper_mark_eV": -0.8}, "Ir 5d": {"electrons_per_atom": 8.1, "centre_eV": -3.8, "lower_mark_eV": -6.2, "upper_mark_eV": -1.9}, "Ga 4s": {"electrons_per_atom": 1.0, "centre_eV": -7.73, "lower_mark_eV": -11.2, "upper_mark_eV": -3.3}, "Ga 4p": {"electrons_per_atom": 2.1, "centre_eV": -4.78, "lower_mark_eV": -9.6, "upper_mark_eV": -1.6}}, "states_at_the_fermi_level_per_eV_per_atom": 0.14, "mean_states_per_eV_per_atom_in_ranges_from_the_fermi_level": {"−1.5 to 0 eV": 0.23, "−0.3 to 0 eV": 0.098, "0 to 0.3 eV": 0.27, "0 to 1.5 eV": 0.54}, "shares_at_the_fermi_level_percent": {"Zr 4d": 56, "Ga 4p": 20, "Ir 5d": 16, "Ga 4s": 3, "the rest": 5}, "states_at_the_fermi_level_per_eV_per_atom_of_its_element": {"Zr 4d": 0.56, "Ir 5d": 0.11, "Ga 4s": 0.007, "Ga 4p": 0.045}}, "ground_state": {"method": "r²SCAN", "program": "our DFT code", "energy_above_hull_meV_per_atom": 0, "magnetic_order": "none"}, "notes_on_the_results": {"notes": ["Within 1.5 eV of the Fermi level the density of states, per eV and atom and averaged over about 0.1 eV, is highest (0.85) at +0.90 eV. Within 1.5 eV of the Fermi level it is lowest (0.087) at −0.30 eV."]}, "run_times": {"this_property": ["Our DFT code, r²SCAN single point with density of states (28 atoms, 144 k-points, 700-point k-mesh for the density of states): 3.0 min on 16 vCPUs (Intel Xeon)."]}}